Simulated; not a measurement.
{"series": "α-In₂Se₃ (fourfold side up) on α-In₂Se₃ (fourfold side down), antiparallel", "what_changes": "the vertical field", "about": "These values are gathered from the members' own records, and the series may have further members that aren't given here. A pair of members is compared in the methods that have both. The methods disagree on it if two put it in opposite orders, each by more than any stated margin, and it's otherwise too close to tell if one is within that margin. Signs are counted likewise. A percentage is null where the mean size is within the margin. Agreement between methods doesn't show that they're right.", "quantities": [{"quantity": "the gap in the first hollow (AbBcA BaCcB), in eV", "methods_and_checks": ["Plane-wave PAW DFT in VASP, for free-standing layers with static nuclei, each in its method's own structure. Any values in HSE06 or the RPA are instead single points on the r²SCAN+rVV10 structures. Each layer's type of structure is assumed, and it may never have been made in that form. A stacking's letters are its planes' sites from the bottom, with capitals for the anions and a space between layers. A step is the electrostatic potential in the vacuum above less that below. The response to a field wasn't checked against measurements. The atoms are held."], "members": [{"member": "−2 V/nm", "r²SCAN+rVV10": 0.888, "LDA": 0.441, "HSE06": 1.222}, {"member": "−1 V/nm", "r²SCAN+rVV10": 0.977, "LDA": 0.479}, {"member": "−0.4 V/nm", "r²SCAN+rVV10": 1.011, "LDA": 0.488}, {"member": "0 V/nm", "r²SCAN+rVV10": 1.02, "LDA": 0.491, "HSE06": 1.369}, {"member": "+0.4 V/nm", "r²SCAN+rVV10": 1.017, "LDA": 0.491}, {"member": "+1 V/nm", "r²SCAN+rVV10": 0.991, "LDA": 0.485}, {"member": "+2 V/nm", "r²SCAN+rVV10": 0.907, "LDA": 0.464, "HSE06": 1.236}], "agreement": {"margin": 0.003, "all methods": {"on_each_member's_sign": {"agree": 7, "disagree": 0}, "on_each_pair's_order": {"agree": 17, "disagree": 0, "too_close_to_tell": 4}}, "LDA against r²SCAN+rVV10": {"on_each_member's_sign": {"agree": 7, "disagree": 0}, "on_each_pair's_order": {"agree": 17, "disagree": 0, "too_close_to_tell": 4}, "mean_difference": -0.496, "mean_absolute_difference_as_percent_of_the_mean_size": 51.0, "mean_absolute_difference_in_changes_between_members_as_percent_of_their_mean_size": 67.8}, "HSE06 against r²SCAN+rVV10": {"on_each_member's_sign": {"agree": 3, "disagree": 0}, "on_each_pair's_order": {"agree": 3, "disagree": 0}, "mean_difference": 0.337, "mean_absolute_difference_as_percent_of_the_mean_size": 36.0, "mean_absolute_difference_in_changes_between_members_as_percent_of_their_mean_size": 15.2}}}, {"quantity": "the energy of the bridge over the first hollow (AbBcA BaCcB), in meV per cell"}]}